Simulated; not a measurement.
{"formula": "Cs4Ga2S5", "space_group": "P-1", "property": "Bader charges", "method": {"name": "r²SCAN+rVV10, with Bader's analysis of the density", "program": "our DFT code", "known_error": "In our tests on over 100 crystals, our DFT code's and VASP's mean charges of an element differed by 0.01 e in the median, and by about 0.3 e at most, in perchlorates, where our DFT code's match a calculation with all the electrons."}, "notes": ["Sites are numbered by element in the order of the structure's list, and are given only where an element's atoms differ by 0.05 e or more.", "A Bader charge is not an oxidation state: in a salt it's usually smaller, and in an alloy it also counts how the atoms share the space.", "Our own script averages the atoms' charges, and gives any maximum of the density on a bond between two like atoms of a non-metal or metalloid to those atoms.", "The remaining notes are on the crystal's structure and ground state.", "The gap in r²SCAN+rVV10 is typically 20 to 30% too narrow, by our tests."], "values": {"mean_charges_e": {"Cs": 0.8, "Ga": 1.27, "S": -1.15}, "charges_of_unlike_sites_e": {"S1": -1.09, "S2": -1.21, "S3": -1.1, "S4": -1.12, "S5": -1.22}, "mean_basin_volumes_Å3": {"Cs": 38.0, "Ga": 12.6, "S": 35.1}}, "structure": {"cell": {"a": 7.558, "b": 9.06, "c": 10.751, "alpha": 76.5, "beta": 86.84, "gamma": 80.36}, "sites": [["Cs", "2i", 0.0472, 0.1104, 0.2481], ["Cs", "2i", 0.213, 0.576, 0.3704], ["Cs", "2i", 0.4211, 0.8221, 0.592], ["Cs", "2i", 0.4116, 0.7914, 0.995], ["Ga", "2i", 0.0945, 0.4126, 0.9019], ["Ga", "2i", 0.2732, 0.2204, 0.7099], ["S", "2i", 0.0968, 0.1637, 0.8982], ["S", "2i", 0.1458, 0.1921, 0.5361], ["S", "2i", 0.1948, 0.4561, 0.0862], ["S", "2i", 0.2617, 0.4827, 0.7218], ["S", "2i", 0.4488, 0.9096, 0.2638]], "relaxed_in": "r²SCAN+rVV10", "starting_structure": "a guess, made by putting other elements into another crystal's structure, and relaxing or resizing it with learned potentials"}, "ground_state": {"method": "r²SCAN+rVV10", "program": "our DFT code", "energy_above_hull_meV_per_atom": 0, "magnetic_order": "none"}, "run_times": {"this_property": ["Our DFT code, r²SCAN+rVV10 single point with Bader charges (22 atoms, 60 k-points): 28 s on 16 vCPUs (AMD EPYC)."]}}